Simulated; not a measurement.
{"series": "Adsorption of the compounds MMe3 on GaN(10-10), with one F on each top Ga and one H on each top N", "what_changes": "the central atom M", "about": "These values are gathered from the members' own records, and the series may have further members that aren't given here. A pair of members is compared in the methods that have both. The methods disagree on it if two put it in opposite orders, each by more than any stated margin, and it's otherwise too close to tell if one is within that margin. Signs are counted likewise. A percentage is null where the mean size is within the margin. Agreement between methods doesn't show that they're right.", "quantities": [{"quantity": "adsorption energy, in eV", "methods_and_checks": ["Plane-wave PAW DFT, with one adsorbate in a periodic slab's cell. A learned potential proposed the poses, r²SCAN+rVV10 relaxed the best, and the other functionals took its lowest structure, which they relaxed again on metals and left as it was elsewhere, so another form may be lower in them. Each value is for the lowest structure found in which the adsorbate stays whole, counted from the clean slab and the free adsorbate, and is negative for binding. A member that reacted in every start, or in effect in its lowest structure, is missing. Reactions weren't searched for and no barrier was calculated, so a member with no remark on a lower product may be only metastable too. Members can also differ in their cell, as each one's coverage shows, and unlike surfaces in their slab's thickness and in how fully they're ended."], "members": [{"member": "AlMe3", "note": "1.0 per nm²; Al bonded to the surface's F at 1.96 Å; counted from the monomer, though its vapour can be largely dimers; the search also met a lower product of a reaction, at -2.74 eV in r²SCAN+rVV10; its class is unchecked against measurements", "r²SCAN+rVV10": -1.14, "rev-vdW-DF2": -0.89, "RPBE-D3": -0.86, "HSE06-D3": -1.14, "ωB97M-V": -1.14}, {"member": "GaMe3", "note": "1.0 per nm²; Ga partly bonded to the surface's F at 2.29 Å; the search also met a lower product of a reaction, at -1.78 eV in r²SCAN+rVV10; its class is unchecked against measurements", "r²SCAN+rVV10": -0.87, "rev-vdW-DF2": -0.64, "RPBE-D3": -0.63, "HSE06-D3": -0.86, "ωB97M-V": -0.87}, {"member": "InMe3", "note": "1.0 per nm²; In partly bonded to the surface's F at 2.44 Å; the search also met a lower product of a reaction, at -1.96 eV in r²SCAN+rVV10; its class is unchecked against measurements", "r²SCAN+rVV10": -0.93, "rev-vdW-DF2": -0.69, "RPBE-D3": -0.68, "HSE06-D3": -0.93, "ωB97M-V": -0.93}], "agreement": {"margin": 0.05, "all methods": {"on_each_member's_sign": {"agree": 3, "disagree": 0}, "on_each_pair's_order": {"agree": 2, "disagree": 0, "too_close_to_tell": 1}}, "rev-vdW-DF2 against r²SCAN+rVV10": {"on_each_member's_sign": {"agree": 3, "disagree": 0}, "on_each_pair's_order": {"agree": 2, "disagree": 0, "too_close_to_tell": 1}, "mean_difference": 0.24, "mean_absolute_difference_as_percent_of_the_mean_size": 24.5, "mean_absolute_difference_in_changes_between_members_as_percent_of_their_mean_size": 7.4}, "RPBE-D3 against r²SCAN+rVV10": {"on_each_member's_sign": {"agree": 3, "disagree": 0}, "on_each_pair's_order": {"agree": 2, "disagree": 0, "too_close_to_tell": 1}, "mean_difference": 0.257, "mean_absolute_difference_as_percent_of_the_mean_size": 26.2, "mean_absolute_difference_in_changes_between_members_as_percent_of_their_mean_size": 14.8}, "HSE06-D3 against r²SCAN+rVV10": {"on_each_member's_sign": {"agree": 3, "disagree": 0}, "on_each_pair's_order": {"agree": 3, "disagree": 0}, "mean_difference": 0.00333, "mean_absolute_difference_as_percent_of_the_mean_size": 0.3, "mean_absolute_difference_in_changes_between_members_as_percent_of_their_mean_size": 3.7}, "ωB97M-V against r²SCAN+rVV10": {"on_each_member's_sign": {"agree": 3, "disagree": 0}, "on_each_pair's_order": {"agree": 3, "disagree": 0}, "mean_difference": 0.0, "mean_absolute_difference_as_percent_of_the_mean_size": 0.0, "mean_absolute_difference_in_changes_between_members_as_percent_of_their_mean_size": 0.0}}}]}